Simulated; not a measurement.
{"formula": "RaSiO3", "space_group": "P2_12_12_1", "property": "Bader charges", "method": {"name": "r²SCAN, with Bader's analysis of the density", "program": "our DFT code", "known_error": "In our tests on over 100 crystals, our DFT code's and VASP's mean charges of an element differed by 0.01 e in the median, and by about 0.3 e at most, in perchlorates, where our DFT code's match a calculation with all the electrons."}, "notes": ["Sites are numbered by element in the order of the structure's list, and are given only where an element's atoms differ by 0.05 e or more.", "A Bader charge is not an oxidation state: in a salt it's usually smaller, and in an alloy it also counts how the atoms share the space.", "Our own script averages the atoms' charges, and gives any maximum of the density on a bond between two like atoms of a non-metal or metalloid to those atoms.", "The values leave out spin–orbit coupling.", "The remaining notes are on the crystal's structure and ground state.", "Nearly all the compounds of Ra from which the hull is built are copies of like elements' compounds, so a missing competing phase is likelier than usual.", "The gap in r²SCAN is typically 20 to 30% too narrow, by our tests."], "values": {"mean_charges_e": {"Ra": 1.69, "Si": 3.3, "O": -1.66}, "charges_of_unlike_sites_e": {"O1": -1.71, "O2": -1.64, "O3": -1.64}, "mean_basin_volumes_Å3": {"Ra": 29.5, "Si": 2.8, "O": 17.6}}, "structure": {"cell": {"a": 4.68, "b": 5.761, "c": 12.656}, "sites": [["Ra", "4a", 0.2319, 0.1923, 0.1443], ["Si", "4a", 0.1791, 0.7933, 0.9271], ["O", "4a", 0.1664, 0.276, 0.5413], ["O", "4a", 0.2415, 0.6039, 0.8374], ["O", "4a", 0.2428, 0.059, 0.8979]], "relaxed_in": "r²SCAN", "starting_structure": "a guess, made by putting other elements into another crystal's structure, with its cell estimated from like compounds, by learned potentials and a fit to DFT's volumes"}, "ground_state": {"method": "r²SCAN", "program": "our DFT code", "energy_above_hull_meV_per_atom": 0, "magnetic_order": "none"}, "run_times": {"this_property": ["Our DFT code, r²SCAN single point with Bader charges (20 atoms, 120 k-points): 91 s on 4 vCPUs (Intel Xeon)."]}}